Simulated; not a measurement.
{"formula": "RhSb2O6", "space_group": "P4_2/mnm", "property": "magnetic ground state among collinear orders", "method": {"name": "r²SCAN", "program": "dft", "known_error": "On oxides and halides that come out as metals without a U in our tests, it told rightly whether a magnet has a net moment or is an antiferromagnet in 25 of 44, and gave moments to 32 of 38 that have no magnetic order. Its competing phases and elements may have used any of our builds. Put on one zero, their energies agreed within 0.13 meV per atom in nine of ten, but about one magnetic run in fifty ended in another state."}, "notes": ["The values leave out spin–orbit coupling."], "values": {"magnetic_order": "none", "kind_of_order_is_decided_in_this_method": true, "net_moment_μB_per_formula_unit": 0.0}, "structure": {"cell": {"a": 4.735, "c": 9.537}, "sites": [["Rh", "2a", 0, 0, 0], ["Sb", "4e", 0, 0, 0.3334], ["O", "4f", 0.3078, 0.3078, 0], ["O", "8j", 0.3068, 0.3068, 0.332]], "relaxed_in": "r²SCAN", "starting_structure": "a guess, made by putting other elements into another crystal's structure, and relaxing or resizing it with learned potentials"}, "ground_state": {"method": "r²SCAN", "program": "dft", "energy_above_hull_meV_per_atom": 85}, "notes_on_the_results": {"notes": ["No lower state came from starting with parallel or opposed spins."]}}